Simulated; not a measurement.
{"material": "P-3m1 Rb₂PtC₂(10-10) on P6₃mc BeO(10-10)", "family": "junctions of semiconductors and insulators", "design": {"substrate": "BeO", "film": "Rb2PtC2", "fit": 1}, "method": "One abrupt interface between two stoichiometric slabs in vacuum, at 0 K, with the film strained to the substrate. Indices are on the axes of each space group's standard setting. Each crystal was relaxed beforehand in r²SCAN+rVV10 in VASP. The learned potential PET-MAD ranked its faces and endings, and with D3 chose the arrangement, and but for magnetic metals and some other magnets set the film's thinning and inner displacements and each slab's far face, which DFT holds as they are. r²SCAN+rVV10 in our DFT code (PAW, 480 eV, dipole correction) relaxed up to 6 Å on each side of the interface, and the same atoms of each slab alone, for up to three pairs of endings. The values are those of the pair with the highest work of separation less the cost of its two cuts, which is the potential's less what the bare slabs gain in DFT. Band edges are those of the unstrained bulk crystals in HSE06, plus any spin–orbit shift from r²SCAN in VASP, lined up by the atoms' potentials in each slab's middle, and followed to the interface along any field there.", "check_against_measurements": {"summary": "The valence offsets were compared with published measurements on 103 pairs, whatever face was measured, and the conduction offsets on 40, many of them derived from measured gaps. They were 0.91 and 0.93 eV off (root mean square). Half of the valence offsets were within 0.38 eV, but 19 missed by over 1 eV, and the worst by 3.9 eV. Sorted afterwards, those with a face that is said to be made neutral by a partly filled plane, or with a warning of a field, did no better than predicting no change, and those with a gap of over 6 eV were about 1.2 eV off. The work and the dipole are unchecked. About a fifth of the library was added after this comparison: most of its magnets, ordered alloys and semimetals, every crystal of over 24 atoms, and those with Pr, Nd or a noble gas.", "properties": {"valence offset": {"bar": "missed, with a mean error in a change of 0.92 eV, against a bar of 0.35 and 1.76 for predicting no change", "least_change_taken_as_resolved": "0.95 eV"}, "conduction offset": {"bar": "missed, with a mean error in a change of 0.70 eV, against a bar of 0.35 and 1.42 for predicting no change", "least_change_taken_as_resolved": "0.95 eV"}}}, "warnings": ["Nothing tests how far the two crystals would react in time, or whether this interface could be grown. Other faces, endings or oxygen contents can give very different values."], "substrate": {"formula": "BeO", "space_group": "P6_3mc", "lattice_lengths_A": [2.689, 2.689, 4.366], "face": "(10-10)", "cells_in_the_ending": 1, "outer_planes_before_relaxing": "BeO, BeO at 0.8 Å, BeO at 2.3 Å", "on_the_relaxed_bare_face": "each element's outermost atom lies at a depth of 0.0 Å for O and 0.2 Å for Be", "hse06_gap_eV": 9.59, "r2scan_rvv10_gap_without_spin_orbit_coupling_eV": 8.51, "spin_orbit_coupling_included": false, "bare_ionisation_energy_eV": 8.48, "bare_electron_affinity_eV": -1.11}, "film": {"formula": "Rb2PtC2", "space_group": "P-3m1", "lattice_lengths_A": [5.352, 5.352, 5.191], "face": "(10-10)", "cells_in_the_ending": 1, "outer_planes_before_relaxing": "Rb, PtC₂ at 1.5 Å", "on_the_relaxed_bare_face": "each element's outermost atom lies at a depth of 0.0 Å for Rb, 1.4 Å for Pt and 1.4 Å for C", "note": "The lattice lengths are the unstrained crystal's, and the bare levels the strained film's.", "hse06_gap_eV": 1.49, "r2scan_rvv10_gap_without_spin_orbit_coupling_eV": 1.19, "spin_orbit_coupling_included": true, "bare_ionisation_energy_eV": 1.94, "bare_electron_affinity_eV": 0.45}, "fit": "3 cells of Rb₂PtC₂(10-10) on 7 of BeO(10-10), with [0001] along [1-21-3], in 82.2 Å² and 271 atoms; the film is strained by +0.6% and −2.0% in the plane and +0.7% along its normal", "values": {"valence_offset_eV": 6.01, "conduction_offset_eV": -2.1, "work_of_separation_J_per_m2": 0.24, "shortest_distance_across_A": 2.87, "interface_dipole_eV": -0.53, "alignment": "straddling (type I), with the lower conduction edge in Rb₂PtC₂ and the higher valence edge in Rb₂PtC₂"}, "standard_errors": {}, "definitions": {"valence_offset_eV": "The film's valence edge less the substrate's.", "conduction_offset_eV": "The film's conduction edge less the substrate's.", "work_of_separation_J_per_m2": "The energy to part the interface into two relaxed slabs, with the film still strained.", "shortest_distance_across_A": "The shortest distance between an atom of the substrate and one of the film.", "interface_dipole_eV": "How far joining raises the film's levels against the substrate's, from where a common vacuum level puts them."}, "search": ["the learned potential PET-MAD, with D3's dispersion, relaxed 32 placings, and has a work of separation of 0.62 J/m² for this one", "BeO ends, before relaxing and in one cell of its face, in BeO, BeO at 0.8 Å, BeO at 2.3 Å", "Rb₂PtC₂ ends, before relaxing and in one cell of its face, in Rb, PtC₂ at 1.5 Å"], "other_endings": [], "bonding": "shortest distance across 2.87 Å (Rb–O, the film's atom first); contacts within 1.17 times their covalent radii and 0.7 Å of both atoms' shortest: Rb–O 6.1 per nm² at 2.87–3.29 Å, Rb–Be 7.3 per nm² at 3.36–3.55 Å", "structure": {"cell_A": [[2.689, 4.366, 0.0], [-13.443, 8.732, 0.0], [0.0, 0.0, 53.76]], "symbols": "Be O Be O Be O Be O Be O Be O Be O Be O Be O Be O Be O Be O Be O Be O Be O Be O Be O Be O Be O Be O Be O Be O Be O Be O Be O Be O Be O Be O Be O Be O Be O Be O Be O Be O Be O Be O Be O Be O Be O Be O Be O Be O Be O Be O Be O Be O Be O Be O Be O Be O Be O Be O Be O Be O Be O Be O Be O Be O Be O Be O Be O Be O Be O Be O Be O Be O Be O Be O Be O Be O Be O Be O Be O Be O Be O Be O Be O Be O Be O Be O Be O Be O Be O Be O Be O Be O Be O Be O Be O Be O Be O Be O Be O Be O Be O Be O Be O Be O Rb Pt C C Rb Rb Pt C C Rb Rb Pt C C Rb Rb Pt C C Rb Rb Pt C C Rb Rb Pt C C Rb Rb Pt C C Rb Rb Pt C C Rb Rb Pt C C Rb Rb Pt C C Rb Rb Pt C C Rb Rb Pt C C Rb Rb Pt C C Rb Rb Pt C C Rb Rb Pt C C Rb", "substrate_atoms": 196, "positions_from_the_learned_potential_A": [[-10.76, 8.59, 7.58], [-10.76, 7.11, 7.36], [-9.41, 10.93, 7.99], [-9.41, 9.27, 8.06], [-12.1, 8.72, 9.68], [-9.41, 11.45, 9.65], [-8.07, 10.93, 10.4], [-8.07, 9.27, 10.41], [-10.75, 8.73, 11.96], [-10.75, 7.08, 11.96], [-9.41, 10.92, 12.74], [-9.41, 9.27, 12.74], [-12.1, 8.73, 14.29], [-9.41, 11.45, 14.29], [-8.07, 10.92, 15.07], [-8.07, 9.27, 15.07], [-10.75, 8.73, 16.62], [-10.75, 7.08, 16.62], [-9.41, 10.92, 17.4], [-9.41, 9.27, 17.4], [-12.1, 8.75, 18.94], [-9.41, 11.46, 18.96], [-10.75, 10.9, 19.66], [-10.75, 9.27, 19.73], [-10.75, 8.75, 21.36], [-10.76, 7.09, 21.32], [-9.41, 10.77, 21.77], [-9.4, 9.28, 22.04], [-8.07, 8.59, 7.58], [-8.07, 7.11, 7.36], [-9.41, 6.56, 7.99], [-6.72, 9.27, 8.06], [-9.41, 8.72, 9.68], [-9.41, 7.09, 9.65], [-8.07, 6.56, 10.4], [-5.38, 9.27, 10.41], [-8.07, 8.73, 11.96], [-8.07, 7.08, 11.96], [-9.41, 6.55, 12.74], [-6.72, 9.27, 12.74], [-9.41, 8.73, 14.29], [-9.41, 7.08, 14.29], [-8.07, 6.55, 15.07], [-5.38, 9.27, 15.07], [-8.07, 8.73, 16.62], [-8.07, 7.08, 16.62], [-9.41, 6.55, 17.4], [-6.72, 9.27, 17.4], [-9.41, 8.74, 18.94], [-9.41, 7.09, 18.97], [-8.07, 10.9, 19.66], [-8.07, 9.28, 19.73], [-8.07, 8.75, 21.31], [-8.07, 7.09, 21.34], [-9.42, 6.39, 21.72], [-6.73, 9.28, 22.03], [-5.38, 4.23, 7.58], [-2.69, 7.11, 7.36], [-4.03, 6.56, 7.99], [-4.04, 4.9, 8.06], [-4.03, 8.72, 9.68], [-4.03, 7.09, 9.65], [-2.69, 6.56, 10.4], [-2.69, 4.9, 10.41], [-5.38, 4.37, 11.96], [-2.69, 7.08, 11.96], [-4.03, 6.55, 12.74], [-4.03, 4.9, 12.74], [-4.03, 8.73, 14.29], [-4.03, 7.08, 14.29], [-2.69, 6.55, 15.07], [-2.69, 4.9, 15.07], [-5.38, 4.37, 16.62], [-2.69, 7.08, 16.62], [-4.03, 6.55, 17.4], [-4.03, 4.9, 17.4], [-6.72, 4.38, 18.94], [-4.03, 7.09, 18.96], [-5.38, 6.53, 19.65], [-5.38, 4.91, 19.73], [-5.38, 4.38, 21.34], [-2.69, 7.09, 21.3], [-4.03, 6.41, 21.72], [-4.03, 4.93, 22.02], [-5.38, 8.59, 7.58], [-5.38, 7.11, 7.36], [-6.72, 6.56, 7.99], [-6.72, 4.9, 8.06], [-6.72, 8.72, 9.68], [-6.72, 7.09, 9.65], [-5.38, 6.56, 10.4], [-5.38, 4.9, 10.41], [-5.38, 8.73, 11.96], [-5.38, 7.08, 11.96], [-6.72, 6.55, 12.74], [-6.72, 4.9, 12.74], [-6.72, 8.73, 14.29], [-6.72, 7.08, 14.29], [-5.38, 6.55, 15.07], [-5.38, 4.9, 15.07], [-5.38, 8.73, 16.62], [-5.38, 7.08, 16.62], [-6.72, 6.55, 17.4], [-6.72, 4.9, 17.4], [-6.72, 8.74, 18.94], [-6.72, 7.09, 18.97], [-8.06, 6.53, 19.65], [-5.38, 9.28, 19.73], [-5.37, 8.74, 21.36], [-5.38, 7.09, 21.31], [-6.71, 6.38, 21.73], [-6.72, 4.92, 22.03], [-2.69, 4.23, 7.58], [-2.69, 2.74, 7.36], [-1.35, 6.56, 7.99], [-1.35, 4.9, 8.06], [-4.03, 4.35, 9.68], [-4.03, 2.72, 9.65], [-2.69, 2.19, 10.4], [-0.0, 4.9, 10.41], [-2.69, 4.37, 11.96], [-2.69, 2.72, 11.96], [-1.34, 6.55, 12.74], [-1.34, 4.9, 12.74], [-4.03, 4.37, 14.29], [-4.03, 2.72, 14.29], [-2.69, 2.18, 15.07], [-0.0, 4.9, 15.07], [-2.69, 4.37, 16.62], [-2.69, 2.72, 16.62], [-1.34, 6.55, 17.4], [-1.34, 4.9, 17.4], [-4.03, 4.38, 18.94], [-4.03, 2.72, 18.96], [-2.69, 6.54, 19.65], [-2.69, 4.91, 19.72], [-2.68, 4.39, 21.33], [-2.69, 2.73, 21.3], [-1.35, 6.39, 21.71], [-1.35, 4.92, 22.02], [-10.76, 12.96, 7.58], [-10.76, 11.48, 7.36], [1.34, 2.2, 7.99], [-12.1, 9.27, 8.06], [1.34, 4.35, 9.68], [1.34, 2.72, 9.65], [-10.76, 10.93, 10.4], [-10.75, 9.27, 10.41], [-10.75, 13.1, 11.96], [-10.75, 11.45, 11.96], [-12.1, 10.92, 12.74], [-12.1, 9.27, 12.74], [1.34, 4.37, 14.29], [1.34, 2.72, 14.29], [-10.75, 10.92, 15.07], [-10.75, 9.27, 15.07], [-10.75, 13.1, 16.62], [-10.75, 11.45, 16.62], [-12.1, 10.92, 17.4], [-12.1, 9.27, 17.4], [1.34, 4.38, 18.94], [1.35, 2.72, 18.97], [0.0, 2.17, 19.65], [0.0, 0.55, 19.73], [0.0, 0.02, 21.33], [-10.75, 11.46, 21.31], [-12.09, 10.78, 21.72], [-12.1, 9.3, 22.03], [-0.0, 4.23, 7.58], [-0.0, 2.74, 7.36], [-1.35, 2.2, 7.99], [1.34, 4.9, 8.06], [-1.34, 4.35, 9.68], [-1.35, 2.72, 9.65], [-0.0, 2.19, 10.4], [-0.0, 0.54, 10.41], [-0.0, 4.37, 11.96], [-0.0, 2.72, 11.96], [-1.34, 2.18, 12.74], [1.34, 4.9, 12.74], [-1.34, 4.37, 14.29], [-1.34, 2.72, 14.29], [-0.0, 2.18, 15.07], [-0.0, 0.53, 15.07], [-0.0, 4.37, 16.62], [-0.0, 2.72, 16.62], [-1.34, 2.18, 17.4], [1.34, 4.9, 17.4], [-1.34, 4.38, 18.94], [-1.34, 2.72, 18.96], [-2.69, 2.17, 19.65], [0.0, 4.91, 19.73], [0.0, 4.39, 21.36], [0.0, 2.73, 21.32], [-1.35, 2.05, 21.73], [1.36, 4.94, 22.04], [-6.59, 10.21, 46.4], [-9.81, 10.09, 44.99], [-10.82, 8.44, 44.97], [-8.8, 11.73, 44.95], [-8.23, 7.59, 43.38], [-4.49, 8.59, 41.9], [-7.46, 8.81, 40.36], [-8.42, 7.13, 40.36], [-9.19, 6.13, 40.35], [-10.45, 9.02, 38.8], [-6.7, 10.05, 37.25], [-9.7, 10.27, 35.69], [-10.66, 8.58, 35.69], [-11.43, 7.58, 35.69], [-8.21, 7.56, 34.13], [-4.46, 8.59, 32.58], [-7.46, 8.81, 31.02], [-8.42, 7.13, 31.02], [-9.19, 6.13, 31.02], [-10.42, 9.05, 29.42], [-6.71, 10.15, 27.83], [-9.77, 10.41, 26.38], [-10.76, 8.75, 26.38], [-11.41, 7.66, 26.38], [-8.01, 8.27, 24.5], [-2.11, 7.3, 46.4], [-5.33, 7.18, 44.99], [-6.34, 5.53, 44.97], [-4.32, 8.82, 44.95], [-3.74, 4.68, 43.38], [-0.01, 5.67, 41.9], [-2.98, 5.9, 40.36], [-3.94, 4.22, 40.36], [-4.71, 3.22, 40.35], [-5.97, 6.11, 38.8], [-2.22, 7.14, 37.25], [-5.22, 7.36, 35.69], [-6.18, 5.67, 35.69], [-6.95, 4.67, 35.69], [-3.73, 4.65, 34.13], [0.02, 5.68, 32.58], [-2.98, 5.9, 31.02], [-3.94, 4.22, 31.02], [-4.71, 3.22, 31.02], [-5.98, 6.08, 29.47], [-2.25, 7.07, 27.9], [-5.25, 7.4, 26.47], [-6.27, 5.76, 26.45], [-6.91, 4.67, 26.45], [-3.76, 4.65, 24.81], [2.37, 4.38, 46.4], [-0.85, 4.27, 44.99], [-1.86, 2.62, 44.97], [0.16, 5.91, 44.95], [0.74, 1.77, 43.38], [-8.98, 11.5, 41.9], [1.5, 2.99, 40.36], [0.55, 1.31, 40.36], [-0.22, 0.31, 40.35], [-1.49, 3.2, 38.8], [2.26, 4.23, 37.25], [-0.74, 4.45, 35.69], [-1.7, 2.76, 35.69], [-2.47, 1.76, 35.69], [0.75, 1.74, 34.13], [-8.94, 11.5, 32.58], [1.5, 2.99, 31.02], [0.55, 1.31, 31.02], [-0.22, 0.31, 31.02], [-1.5, 3.17, 29.47], [2.2, 4.17, 27.97], [-0.75, 4.39, 26.46], [-1.77, 2.74, 26.46], [-2.44, 1.68, 26.45], [0.06, 0.74, 24.66]], "relaxed_positions_A": [[-10.76, 8.59, 7.58], [-10.76, 7.11, 7.36], [-9.41, 10.93, 7.99], [-9.41, 9.27, 8.06], [-12.1, 8.72, 9.68], [-9.41, 11.45, 9.65], [-8.07, 10.93, 10.4], [-8.07, 9.27, 10.41], [-10.75, 8.73, 11.96], [-10.75, 7.08, 11.96], [-9.41, 10.92, 12.74], [-9.41, 9.27, 12.74], [-12.1, 8.73, 14.29], [-9.41, 11.45, 14.29], [-8.07, 10.92, 15.07], [-8.07, 9.27, 15.07], [-10.75, 8.73, 16.62], [-10.75, 7.08, 16.62], [-9.41, 10.92, 17.4], [-9.41, 9.27, 17.4], [-12.1, 8.74, 18.97], [-9.41, 11.45, 18.96], [-10.74, 10.9, 19.7], [-10.75, 9.27, 19.72], [-10.75, 8.74, 21.4], [-10.76, 7.08, 21.33], [-9.41, 10.77, 21.88], [-9.4, 9.27, 22.02], [-8.07, 8.59, 7.58], [-8.07, 7.11, 7.36], [-9.41, 6.56, 7.99], [-6.72, 9.27, 8.06], [-9.41, 8.72, 9.68], [-9.41, 7.09, 9.65], [-8.07, 6.56, 10.4], [-5.38, 9.27, 10.41], [-8.07, 8.73, 11.96], [-8.07, 7.08, 11.96], [-9.41, 6.55, 12.74], [-6.72, 9.27, 12.74], [-9.41, 8.73, 14.29], [-9.41, 7.08, 14.29], [-8.07, 6.55, 15.07], [-5.38, 9.27, 15.07], [-8.07, 8.73, 16.62], [-8.07, 7.08, 16.62], [-9.41, 6.55, 17.4], [-6.72, 9.27, 17.4], [-9.41, 8.74, 18.97], [-9.41, 7.08, 18.96], [-8.07, 10.9, 19.7], [-8.07, 9.27, 19.72], [-8.07, 8.74, 21.36], [-8.07, 7.07, 21.33], [-9.42, 6.39, 21.79], [-6.73, 9.28, 22.02], [-5.38, 4.23, 7.58], [-2.69, 7.11, 7.36], [-4.03, 6.56, 7.99], [-4.04, 4.9, 8.06], [-4.03, 8.72, 9.68], [-4.03, 7.09, 9.65], [-2.69, 6.56, 10.4], [-2.69, 4.9, 10.41], [-5.38, 4.37, 11.96], [-2.69, 7.08, 11.96], [-4.03, 6.55, 12.74], [-4.03, 4.9, 12.74], [-4.03, 8.73, 14.29], [-4.03, 7.08, 14.29], [-2.69, 6.55, 15.07], [-2.69, 4.9, 15.07], [-5.38, 4.37, 16.62], [-2.69, 7.08, 16.62], [-4.03, 6.55, 17.4], [-4.03, 4.9, 17.4], [-6.72, 4.38, 18.97], [-4.03, 7.08, 18.96], [-5.38, 6.53, 19.69], [-5.38, 4.9, 19.71], [-5.38, 4.38, 21.37], [-2.69, 7.08, 21.32], [-4.04, 6.43, 21.83], [-4.03, 4.93, 22.01], [-5.38, 8.59, 7.58], [-5.38, 7.11, 7.36], [-6.72, 6.56, 7.99], [-6.72, 4.9, 8.06], [-6.72, 8.72, 9.68], [-6.72, 7.09, 9.65], [-5.38, 6.56, 10.4], [-5.38, 4.9, 10.41], [-5.38, 8.73, 11.96], [-5.38, 7.08, 11.96], [-6.72, 6.55, 12.74], [-6.72, 4.9, 12.74], [-6.72, 8.73, 14.29], [-6.72, 7.08, 14.29], [-5.38, 6.55, 15.07], [-5.38, 4.9, 15.07], [-5.38, 8.73, 16.62], [-5.38, 7.08, 16.62], [-6.72, 6.55, 17.4], [-6.72, 4.9, 17.4], [-6.72, 8.74, 18.96], [-6.72, 7.08, 18.96], [-8.06, 6.53, 19.69], [-5.38, 9.27, 19.72], [-5.38, 8.73, 21.4], [-5.38, 7.08, 21.31], [-6.71, 6.4, 21.82], [-6.72, 4.92, 22.0], [-2.69, 4.23, 7.58], [-2.69, 2.74, 7.36], [-1.35, 6.56, 7.99], [-1.35, 4.9, 8.06], [-4.03, 4.35, 9.68], [-4.03, 2.72, 9.65], [-2.69, 2.19, 10.4], [0.0, 4.9, 10.41], [-2.69, 4.37, 11.96], [-2.69, 2.72, 11.96], [-1.34, 6.55, 12.74], [-1.34, 4.9, 12.74], [-4.03, 4.37, 14.29], [-4.03, 2.72, 14.29], [-2.69, 2.18, 15.07], [0.0, 4.9, 15.07], [-2.69, 4.37, 16.62], [-2.69, 2.72, 16.62], [-1.34, 6.55, 17.4], [-1.34, 4.9, 17.4], [-4.03, 4.38, 18.96], [-4.03, 2.72, 18.96], [-2.69, 6.54, 19.69], [-2.69, 4.9, 19.71], [-2.69, 4.38, 21.36], [-2.69, 2.72, 21.32], [-1.34, 6.4, 21.81], [-1.35, 4.92, 22.0], [-10.76, 12.96, 7.58], [-10.76, 11.48, 7.36], [1.34, 2.2, 7.99], [-12.1, 9.27, 8.06], [1.34, 4.35, 9.68], [1.34, 2.72, 9.65], [-10.76, 10.93, 10.4], [-10.75, 9.27, 10.41], [-10.75, 13.1, 11.96], [-10.75, 11.45, 11.96], [-12.1, 10.92, 12.74], [-12.1, 9.27, 12.74], [1.34, 4.37, 14.29], [1.34, 2.72, 14.29], [-10.75, 10.92, 15.07], [-10.75, 9.27, 15.07], [-10.75, 13.1, 16.62], [-10.75, 11.45, 16.62], [-12.1, 10.92, 17.4], [-12.1, 9.27, 17.4], [1.34, 4.38, 18.97], [1.35, 2.72, 18.96], [-0.0, 2.17, 19.69], [0.0, 0.54, 19.72], [0.0, 0.02, 21.37], [-10.74, 11.45, 21.32], [-12.09, 10.79, 21.78], [-12.1, 9.3, 22.01], [-0.0, 4.23, 7.58], [-0.0, 2.74, 7.36], [-1.35, 2.2, 7.99], [1.34, 4.9, 8.06], [-1.34, 4.35, 9.68], [-1.35, 2.72, 9.65], [-0.0, 2.19, 10.4], [0.0, 0.54, 10.41], [0.0, 4.37, 11.96], [0.0, 2.72, 11.96], [-1.34, 2.18, 12.74], [1.34, 4.9, 12.74], [-1.34, 4.37, 14.29], [-1.34, 2.72, 14.29], [0.0, 2.18, 15.07], [0.0, 0.53, 15.07], [0.0, 4.37, 16.62], [0.0, 2.72, 16.62], [-1.34, 2.18, 17.4], [1.34, 4.9, 17.4], [-1.34, 4.38, 18.97], [-1.34, 2.72, 18.96], [-2.69, 2.17, 19.69], [0.0, 4.9, 19.72], [0.0, 4.38, 21.41], [0.0, 2.72, 21.32], [-1.35, 2.06, 21.82], [1.36, 4.94, 22.02], [-6.67, 10.18, 46.2], [-9.89, 10.06, 44.79], [-10.9, 8.41, 44.77], [-8.88, 11.71, 44.75], [-8.3, 7.56, 43.18], [-4.57, 8.56, 41.71], [-7.54, 8.79, 40.16], [-8.5, 7.1, 40.16], [-9.27, 6.1, 40.16], [-10.53, 8.99, 38.6], [-6.78, 10.02, 37.05], [-9.78, 10.24, 35.49], [-10.74, 8.56, 35.49], [-11.51, 7.56, 35.49], [-8.29, 7.54, 33.93], [-4.54, 8.56, 32.38], [-7.54, 8.79, 30.82], [-8.5, 7.1, 30.82], [-9.27, 6.1, 30.82], [-10.51, 9.01, 29.23], [-6.68, 10.13, 27.71], [-9.65, 10.5, 26.09], [-10.66, 8.85, 26.12], [-11.29, 7.75, 26.11], [-8.17, 7.95, 24.66], [-2.19, 7.27, 46.2], [-5.41, 7.15, 44.79], [-6.42, 5.5, 44.77], [-4.4, 8.8, 44.75], [-3.82, 4.65, 43.18], [-0.09, 5.65, 41.71], [-3.06, 5.88, 40.16], [-4.02, 4.19, 40.16], [-4.79, 3.19, 40.16], [-6.05, 6.08, 38.6], [-2.3, 7.11, 37.05], [-5.3, 7.33, 35.49], [-6.26, 5.64, 35.49], [-7.03, 4.64, 35.49], [-3.81, 4.63, 33.93], [-0.06, 5.65, 32.38], [-3.06, 5.88, 30.82], [-4.02, 4.19, 30.82], [-4.79, 3.19, 30.82], [-6.02, 6.1, 29.22], [-2.3, 7.02, 27.75], [-5.18, 7.52, 26.07], [-6.23, 5.9, 26.09], [-6.87, 4.81, 26.07], [-3.93, 4.44, 24.84], [2.29, 4.36, 46.2], [-0.93, 4.24, 44.79], [-1.94, 2.59, 44.77], [0.08, 5.89, 44.75], [0.66, 1.74, 43.18], [-9.06, 11.47, 41.71], [1.42, 2.96, 40.16], [0.47, 1.28, 40.16], [-0.3, 0.28, 40.16], [-1.57, 3.17, 38.6], [2.18, 4.2, 37.05], [-0.82, 4.42, 35.49], [-1.77, 2.73, 35.49], [-2.54, 1.73, 35.49], [0.67, 1.72, 33.93], [-9.02, 11.48, 32.38], [1.42, 2.96, 30.82], [0.47, 1.28, 30.82], [-0.3, 0.28, 30.82], [-1.58, 3.11, 29.25], [2.11, 4.08, 27.81], [-0.79, 4.37, 26.14], [-1.81, 2.73, 26.16], [-2.49, 1.66, 26.14], [0.22, 0.95, 24.75]], "largest_force_eV_per_A": 0.045}, "run_times": ["structure search with the learned potential PET-MAD and D3 (271 atoms): 758 s on 16 vCPUs (AMD EPYC).", "r²SCAN+rVV10 potentials and edges of a bulk crystal in our DFT code, 2 runs (4 to 5 atoms): 3 to 4 s each on 16 vCPUs (AMD EPYC).", "HSE06 band edges of a bulk crystal in our DFT code, 2 runs (4 to 5 atoms): 4 to 6 s each on 16 vCPUs (AMD EPYC).", "r²SCAN+rVV10 relaxation of a slab in our DFT code (271 atoms): 3,824 s on 16 vCPUs (AMD EPYC).", "r²SCAN+rVV10 single point of a slab in our DFT code, 3 runs (75 to 271 atoms): 46 to 199 s each on 16 vCPUs (AMD EPYC).", "r²SCAN+rVV10 relaxation of a slab in our DFT code, 2 runs (75 to 196 atoms): 152 to 195 s each on 16 vCPUs (AMD EPYC)."]}